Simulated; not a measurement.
{"formula": "NiPd2Pt", "space_group": "P4mm", "property": "magnetocrystalline anisotropy and orbital moments", "method": {"name": "r²SCAN with spin–orbit coupling, in the projected form, by second variation, summed by tetrahedra", "program": "dft", "known_error": "On 20 ferromagnetic metals in our tests, given their measured structures and orders, it had the measured easy direction for 16 and the anisotropy constant within a factor of two for 10, but another order can reverse its sign. r²SCAN has no unique form for spins that can tilt. On 60 random magnets with small cells, in the DFT code but with smearing, older PAW data and coarser k-meshes, the spin–orbit part in its multicollinear form, which we trust less, differed from the projected form's by a median of 21%, and had the other sign for 6. In the projected form, second variation came within 10% of self-consistent runs for 56 of the 58 of those that had both."}, "notes": ["The anisotropy field is 2K/M, the magnetic hardness is √(K/μ₀M²), and the bound on the energy product is for a coercivity as large as that field.", "With so heavy an element, second variation can be a third off a self-consistent result.", "The anisotropy is for 0 K, and includes the dipolar energy. We haven't tested the orbital moments against measurements.", "An element's sites are numbered as they come in the structure.", "The remaining notes are on the crystal's structure and ground state.", "r²SCAN can give a metal moments that are too large, or that the real one lacks, and can choose the wrong order."], "values": {"anisotropy_constant_MJ_per_m3": 2.49, "anisotropy_energy_meV_per_magnetic_atom": 0.87, "easy_axis": "c", "direction_is_clear_of_the_k_point_error": true, "anisotropy_field_T": 15, "magnetic_hardness_parameter": 4.25, "bound_on_the_energy_product_kJ_per_m3": 34, "spin_magnetisation_T": 0.42, "orbital_moments_μB": {"spins along c": {"Ni": 0.038, "Pd1": 0.028, "Pd2": 0.038, "Pt": 0.09}, "spins along a": {"Ni": 0.026, "Pd1": 0.007, "Pd2": 0.039, "Pt": 0.129}}}, "structure": {"cell": {"a": 2.743, "c": 7.466}, "sites": [["Ni", "1a", 0, 0, 0], ["Pd", "1a", 0, 0, 0.4996], ["Pd", "1b", 0.5, 0.5, 0.7702], ["Pt", "1b", 0.5, 0.5, 0.2275]], "relaxed_in": "r²SCAN", "starting_structure": "a guess, made by putting other elements into another crystal's structure, and relaxing or resizing it with learned potentials"}, "ground_state": {"method": "r²SCAN", "program": "dft", "energy_above_hull_meV_per_atom": 0, "magnetic_order": "ferromagnetic"}, "notes_on_the_results": {"notes": ["Spin–orbit coupling is added to the collinear state by second variation. In r²SCAN the spin moments within atomic spheres are Ni 1.12, Pd1 0.25, Pd2 0.37, Pt 0.38 μB. The magnetic atoms are taken to be those of Ni.", "The easy axis is c. Spins at right angles to it, along a, cost 0.87 meV per magnetic atom more, so K = 2.49 MJ/m³, to within about 0.18 from the k-points and how they are summed.", "In meV per magnetic atom, the energy along a less that along c is made of +0.82 from spin–orbit coupling in second variation with smearing, +0.06 from removing the smearing and −0.01 from the dipolar fields between the atoms (without a sample's shape). Half the change in each element's spin–orbit energy is Ni +0.13, Pd −0.40, Pt +1.29. That splits what two elements cause together equally between them, and would add up to the first part if second order were exact.", "Orbital moments are means over a site's atoms, projected on orthogonalised (Löwdin) atomic orbitals, in second variation, and positive where parallel to the atom's spin.", "The dipolar part is summed over the spin density of the run without spin–orbit coupling. It leaves out each atom's field on itself, taking an atom to be all the points that lie nearest to it.", "In its projected form, r²SCAN sees the spin density only along the direction that is being tested, so a tilt of the spins away from that direction has no exchange field.", "The finest k-mesh has 26,460 points. The directions' energies are summed on it by tetrahedra, which have no smearing but converge more slowly with the k-mesh. The density, the spin and orbital moments and the elements' shares have a Gaussian smearing of 0.1 eV. The PAW data and the cutoff, of 627 eV, are the defaults of the DFT code."]}, "run_times": {"this_property": ["r²SCAN single point (4 atoms, 980 k-points, spin-polarised): 30 s on 4 vCPUs (Intel Xeon).", "NumPy and SciPy, dipolar sum over the spin density: 2 s on 4 vCPUs (Intel Xeon).", "r²SCAN single point with force-theorem magnetic anisotropy, continued from the converged state, 2 runs (4 atoms, 980 k-points, spin-polarised): 3.8 min (7,840-point k-mesh for the non-self-consistent bands) and 8.0 min (26,460-point k-mesh for the non-self-consistent bands) on 4 vCPUs (Intel Xeon).", "Together these used 49 vCPU-minutes."]}}